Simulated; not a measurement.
{"formula": "AlW4S8", "space_group": "F-43m", "property": "magnetic ground state among collinear orders", "method": {"name": "r²SCAN", "program": "dft", "known_error": "On metals with no moment on V to Ni or in an f shell in our tests, it told rightly whether a magnet has a net moment or is an antiferromagnet in 4 of 7, gave moments to 7 of 18 that have no magnetic order, and made weak magnets' moments several times too large. Its competing phases and elements may have used any of our builds. Put on one zero, their energies agreed within 0.13 meV per atom in nine of ten, but about one magnetic run in fifty ended in another state."}, "notes": ["The moments are spins alone, and a site's is that within a sphere whose radius is about 0.4 of its atom's shortest bond.", "The values with spin–orbit coupling rest on a further run, with no atom moved and the spins started along c. All the others leave it out."], "caution": "Some of these results are doubtful; see the notes after them.", "values": {"magnetic_order": "ferromagnetic", "kind_of_order_is_decided_in_this_method": true, "net_moment_μB_per_formula_unit": 1.0, "magnetisation_T": 0.05, "site_moments_μB": {"W": 0.15}, "spin_polarisation_at_fermi_level_percent": -96, "whole_band_gap_of_the_insulating_spin_eV": 1.66, "with_spin_orbit": {"net_spin_moment_μB_per_formula_unit": 0.21}, "without_it_on_the_same_k_points": {"net_spin_moment_μB_per_formula_unit": 1.0}, "list_of_orders": [{"order": "parallel spins", "energy_meV_per_magnetic_atom": 0}, {"order": "no moments", "energy_meV_per_magnetic_atom": 8.8}]}, "structure": {"cell": {"a": 9.76}, "sites": [["Al", "4a", 0, 0, 0], ["W", "16e", 0.3982, 0.3982, 0.3982], ["S", "16e", 0.1345, 0.1345, 0.1345], ["S", "16e", 0.6344, 0.6344, 0.6344]], "relaxed_in": "r²SCAN", "starting_structure": "a guess, made by putting other elements into a known structure and scaling its cell"}, "ground_state": {"method": "r²SCAN", "program": "dft", "energy_above_hull_meV_per_atom": 72}, "notes_on_the_results": {"notes": ["By their coarse meshes of k-points, the list's energies can be several meV off.", "The polarisation is averaged over about 0.1 eV, and is negative since it favours the minority spin.", "DFT often gives a metal weak moments that the real one lacks, so this one's may not be real.", "This is the lowest state found from six collinear starts. The list's distances and energies, per W, are from rougher runs with fewer k-points, on the structure relaxed from parallel spins. With the full k-points, and relaxed only where that promised a gain, the best other state lies 8.8 meV per W higher.", "The ground state's Fermi level lies about 0.1 eV below a gap of about 1.4 eV, with 1 hole between them for every 13 atoms. It is a half-metal, with its gap in the majority spin."]}}